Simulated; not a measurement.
{"formula": "Fr2In2As2O", "space_group": "C2/m", "property": "effective masses", "method": {"name": "r²SCAN+rVV10 without spin–orbit coupling or phonons, as the bare bands' conductivity masses, averaged over each edge's carriers at 300 K", "program": "The DFT code and BoltzTraP2 26.3.1", "known_error": "In our tests against HSE06 with spin–orbit coupling, r²SCAN's mean masses were 8% off for the electrons of 12 semiconductors and 13% off for the holes of nine, which were mostly too light."}, "notes": ["A carrier's mass is the harmonic mean over directions.", "The distance to the next band is the least at one k-point, among the states within 0.1 eV of the edge.", "Spin–orbit coupling on its heavy atoms can change the masses markedly.", "The remaining notes are on the crystal's structure and ground state.", "Nearly all the compounds of Fr from which the hull is built are copies of like elements' compounds, so a missing competing phase is likelier than usual.", "The gap of an oxide of Zn, Cd, In or tetravalent Sn in r²SCAN+rVV10 is often half the real one."], "values": {"electron_mass_mₑ": 0.16, "electron_masses_by_direction_mₑ": {"along b": 0.14, "at 10° from the normal to the bc plane": 0.16, "at 10° from c": 0.19}, "electron_density_of_states_mass_mₑ": 0.16, "effective_density_of_conduction_states_at_300_K_per_cm3": 1.6e+18, "conduction_bottom_at": "Γ", "distance_to_the_next_conduction_band_eV": 0.75, "hole_mass_mₑ": 1.9, "hole_masses_by_direction_mₑ": {"along b": 1.2, "at 24° from [101]": 1.7, "at 3° from [10−1]": 6.1}, "hole_density_of_states_mass_mₑ": 4.5, "effective_density_of_valence_states_at_300_K_per_cm3": 2.4e+20, "valence_top_at": "Γ", "distance_to_the_next_valence_band_eV": 0.0}, "structure": {"cell": {"a": 13.216, "b": 4.348, "c": 8.643, "beta": 121.44}, "sites": [["Fr", "4i", 0.4389, 0, 0.6759], ["In", "4i", 0.1747, 0, 0.0605], ["As", "4i", 0.198, 0, 0.7635], ["O", "2a", 0, 0, 0]], "relaxed_in": "r²SCAN+rVV10", "starting_structure": "a guess, made by putting other elements into another crystal's structure, with its cell estimated from like compounds, by learned potentials and a fit to DFT's volumes"}, "ground_state": {"method": "r²SCAN+rVV10", "program": "dft", "energy_above_hull_meV_per_atom": 0, "magnetic_order": "none"}, "run_times": {"this_property": ["r²SCAN+rVV10 single point with band energies, 3 runs (7 atoms, 48 k-points): from 14 s (bands at 1 k-point) to 33 s (bands at 69 k-points) on 4 vCPUs, summing to 67 s.", "r²SCAN+rVV10 single point with band energies, 4 runs (7 atoms, 48 k-points): from 12 s (bands at 258 k-points) to 30 s (bands at 320 k-points) on 16 vCPUs, summing to 89 s.", "BoltzTraP2, band interpolation and Boltzmann transport (7 atoms, 3 bands, 623 irreducible k-points): 24 s on 4 vCPUs (Intel Xeon).", "Together these used 30 vCPU-minutes."]}}